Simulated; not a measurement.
{"series": "Wet etching by HF with HCl, with 3 further water molecules: SiF₃ bound to another Si through O", "what_changes": "the group that leaves", "about": "These values are gathered from the members' own records, and the series may have further members that aren't given here. A pair of members is compared in the methods that have both. The methods disagree on it if two put it in opposite orders, each by more than any stated margin, and it's otherwise too close to tell if one is within that margin. Signs are counted likewise. A percentage is null where the mean size is within the margin. Agreement between methods doesn't show that they're right.", "quantities": [{"quantity": "the free-energy barrier at 25 °C, in kJ/mol, as the largest rise from the separate reactants, their complex or an intermediate", "methods_and_checks": ["Each cluster is a free molecule, whose name gives the bond that breaks after a dash, or as atoms 1 and 2 of its SMILES, and one step's rate isn't a film's etch rate. The functionals' values are def2-TZVPD single points by PySCF 2.15.1, in SMD water unless another continuum is named, on B3LYP-D4's structures, which a learned potential proposed, and with B3LYP-D4's vibrations. Any CCSD(T) is Psi4 1.11's DLPNO, with MP2's correction to the basis limit and ωB97M-V's solvation. The separate reactants are the cluster alone, and the etchant with its waters, each at 1 mol/L but for water, which is pure. Every method's barrier is along the path whose top is the lowest found by ωB97M-V, though it may start from a minimum beside that path, and every method's highest free energy is on that same path, which needn't be the lowest by the other methods. These calculations missed their check against measurements. ωB97M-V's barriers are 13 kJ/mol (17%) off on average for molecules in water, and order 49 of 53 clearly different pairs rightly, but its differences are about as far off as the measured ones are large. Against films' etch rates it's 27 kJ/mol (30%) off for Si, Ge and their compounds, and 44 (54%) too low for metals' oxides. It orders only 24 of 35 clear pairs of films rightly, and wrongly makes nitride faster than silica in dilute HF, and Ge slower than Si in H₂O₂.", "The etchant's parts start together, and the cost of bringing them together from a dilute bath is left out."], "members": [{"member": "SiF₃–OSiH₃", "note": "Associative. Its zero leaves out the coming together of Cl⁻, H₃O⁺ and HF from a dilute bath, whose free energy is +45 kJ/mol by ωB97M-V at 1 mol/L, from three waters round each.", "ωB97M-V": 39.9, "PBE0-D3(BJ)": 47.9, "r²SCAN-D4": 40.2, "LC-ωPBE-D3(BJ)": 44.6, "CCSD(T)": 44.2}, {"member": "SiF₃–OSi(OH)₃", "note": "Associative. Its zero leaves out the coming together of Cl⁻, H₃O⁺ and HF from a dilute bath, whose free energy is +45 kJ/mol by ωB97M-V at 1 mol/L, from three waters round each.", "ωB97M-V": 27.9, "PBE0-D3(BJ)": 37.7, "r²SCAN-D4": 26.7, "LC-ωPBE-D3(BJ)": 34.3, "ωB97M-V in C-PCM": 41.5}]}, {"quantity": "the path's highest free energy above the separate reactants at 25 °C, in kJ/mol", "methods_and_checks": ["Each cluster is a free molecule, whose name gives the bond that breaks after a dash, or as atoms 1 and 2 of its SMILES, and one step's rate isn't a film's etch rate. The functionals' values are def2-TZVPD single points by PySCF 2.15.1, in SMD water unless another continuum is named, on B3LYP-D4's structures, which a learned potential proposed, and with B3LYP-D4's vibrations. Any CCSD(T) is Psi4 1.11's DLPNO, with MP2's correction to the basis limit and ωB97M-V's solvation. The separate reactants are the cluster alone, and the etchant with its waters, each at 1 mol/L but for water, which is pure. Every method's barrier is along the path whose top is the lowest found by ωB97M-V, though it may start from a minimum beside that path, and every method's highest free energy is on that same path, which needn't be the lowest by the other methods. These calculations missed their check against measurements. ωB97M-V's barriers are 13 kJ/mol (17%) off on average for molecules in water, and order 49 of 53 clearly different pairs rightly, but its differences are about as far off as the measured ones are large. Against films' etch rates it's 27 kJ/mol (30%) off for Si, Ge and their compounds, and 44 (54%) too low for metals' oxides. It orders only 24 of 35 clear pairs of films rightly, and wrongly makes nitride faster than silica in dilute HF, and Ge slower than Si in H₂O₂.", "The etchant's parts start together, and the cost of bringing them together from a dilute bath is left out."], "members": [{"member": "SiF₃–OSiH₃", "ωB97M-V": 39.9, "PBE0-D3(BJ)": 47.9, "r²SCAN-D4": 40.2, "LC-ωPBE-D3(BJ)": 44.6, "CCSD(T)": 44.2}, {"member": "SiF₃–OSi(OH)₃", "ωB97M-V": 27.9, "PBE0-D3(BJ)": 37.7, "r²SCAN-D4": 26.7, "LC-ωPBE-D3(BJ)": 34.3, "ωB97M-V in C-PCM": 41.5}]}]}